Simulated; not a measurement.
{"material": "amorphous Al₅₇Si₄₃ oxynitride with 26% N", "family": "silicate, aluminate and oxynitride glasses", "design": {"Al": 57, "Mg": 0, "Sr": 0, "La": 0, "Y": 0, "Sc": 0, "Ta": 0, "Ti": 0, "nitrogen": 26}, "nominal_atomic_percent": {"Al": 22.64, "Si": 17.08, "O": 44.61, "N": 15.67}, "method": "One small cell of this glass, which a learned potential quenched from the melt. r²SCAN in the DFT code relaxed the atoms without spin, in a cell whose volume the potential had set, and HSE06 was run on the result. A gap lies between a cell's highest filled and lowest empty levels at Γ, so tail and defect states count. The formation energy is from the elements' crystals and O₂ and N₂ molecules, with no correction. The quench is many orders of magnitude faster than any real melt's, and the glass has no hydrogen or pores, so a deposited film may be denser or lighter. This composition may crystallise, unmix or lose nitrogen when it is really melted.", "check_against_measurements": "None of these values has been checked against measurements.", "atoms_in_the_cell": {"Al": 18, "N": 12, "O": 37, "Si": 14}, "shows_crystalline_order": false, "formation_energy_ev_per_atom": -2.493, "r2scan_gap_ev": 2.73, "hse06_gap_ev": 3.621, "relaxation": {"converged": true, "steps": 7, "energy_change_ev": -0.146, "largest_force_left_ev_per_angstrom": 0.014}, "structure_from_the_learned_potential": {"cubic_cell_side_angstrom": 9.933, "positions_angstrom": {"Al": [[3.538, 2.551, 4.875], [4.6, 6.88, 1.878], [5.723, 9.58, 7.79], [7.248, 1.553, 0.032], [2.963, 6.367, 3.757], [0.303, 1.906, 5.39], [1.961, 3.88, 9.124], [8.529, 7.593, 2.877], [5.69, 2.348, 7.23], [6.049, 6.333, 7.217], [2.875, 0.549, 7.054], [5.605, 4.305, 3.185], [7.818, 3.881, 8.549], [0.144, 1.375, 8.49], [8.378, 8.632, 8.696], [1.361, 6.434, 1.048], [9.773, 3.485, 0.968], [5.378, 4.389, 9.681]], "N": [[7.412, 5.943, 5.984], [4.193, 6.148, 6.806], [2.545, 8.705, 7.363], [6.018, 1.203, 1.474], [4.668, 2.751, 3.574], [1.159, 2.29, 9.758], [8.29, 4.441, 0.44], [1.863, 4.403, 7.292], [7.812, 7.285, 9.782], [9.595, 3.87, 5.384], [9.719, 6.755, 1.797], [5.542, 8.373, 1.355]], "O": [[7.09, 9.923, 8.948], [2.966, 7.662, 4.864], [3.649, 0.796, 5.369], [5.663, 9.623, 3.756], [6.195, 0.823, 6.237], [0.161, 6.461, 6.309], [1.103, 1.298, 6.91], [4.939, 8.645, 6.177], [8.658, 1.794, 1.342], [4.658, 5.829, 3.338], [0.823, 0.476, 1.918], [0.271, 3.495, 2.659], [1.775, 2.65, 4.646], [9.386, 1.121, 4.089], [7.135, 3.314, 6.625], [3.767, 4.179, 8.842], [1.856, 5.153, 4.164], [8.154, 8.254, 7.025], [8.532, 2.118, 8.694], [6.166, 2.749, 8.994], [8.802, 7.862, 4.526], [2.356, 9.827, 9.756], [5.672, 7.846, 8.38], [4.429, 0.951, 7.898], [5.188, 6.124, 0.387], [7.107, 4.086, 4.019], [0.084, 9.444, 8.732], [9.279, 4.564, 7.921], [2.811, 6.866, 2.043], [5.205, 3.757, 1.407], [1.563, 7.262, 9.466], [7.289, 6.42, 2.286], [8.032, 9.424, 2.408], [4.244, 3.33, 6.408], [6.386, 5.091, 8.389], [3.261, 1.703, 1.49], [1.321, 4.741, 0.54]], "Si": [[5.155, 0.049, 5.219], [4.747, 2.216, 1.983], [1.647, 8.681, 8.812], [3.519, 4.654, 7.215], [9.234, 0.788, 2.506], [0.841, 3.954, 4.041], [6.247, 9.652, 2.201], [8.347, 6.044, 0.988], [0.344, 4.906, 6.755], [7.728, 4.326, 5.469], [6.144, 7.475, 0.011], [8.627, 7.151, 5.941], [3.493, 7.671, 6.372], [1.91, 1.1, 0.833]]}}, "structure_relaxed_by_dft": {"cubic_cell_side_angstrom": 9.933, "positions_angstrom": {"Al": [[3.543, 2.569, 4.854], [4.605, 6.892, 1.873], [5.717, 9.577, 7.806], [7.247, 1.565, 0.03], [2.958, 6.37, 3.737], [0.3, 1.911, 5.376], [1.951, 3.889, 9.137], [8.499, 7.532, 2.885], [5.695, 2.364, 7.222], [6.059, 6.325, 7.206], [2.881, 0.539, 7.039], [5.663, 4.359, 3.162], [7.836, 3.897, 8.555], [0.147, 1.366, 8.504], [8.385, 8.613, 8.709], [1.339, 6.445, 1.049], [9.755, 3.483, 0.969], [5.388, 4.401, 9.679]], "N": [[7.424, 5.934, 5.981], [4.193, 6.151, 6.801], [2.536, 8.703, 7.374], [6.019, 1.217, 1.473], [4.698, 2.798, 3.579], [1.16, 2.276, 9.765], [8.249, 4.413, 0.439], [1.861, 4.428, 7.313], [7.816, 7.256, 9.783], [9.599, 3.87, 5.383], [9.693, 6.697, 1.822], [5.56, 8.381, 1.363]], "O": [[7.09, 9.916, 8.964], [2.935, 7.654, 4.869], [3.653, 0.816, 5.364], [5.661, 9.643, 3.754], [6.19, 0.814, 6.257], [0.16, 6.452, 6.281], [1.105, 1.312, 6.909], [4.923, 8.663, 6.176], [8.666, 1.766, 1.326], [4.662, 5.852, 3.337], [0.834, 0.472, 1.942], [0.266, 3.484, 2.656], [1.774, 2.644, 4.626], [9.369, 1.112, 4.088], [7.132, 3.31, 6.604], [3.767, 4.187, 8.852], [1.87, 5.144, 4.164], [8.183, 8.258, 7.031], [8.533, 2.107, 8.672], [6.172, 2.751, 8.977], [8.771, 7.88, 4.518], [2.375, 9.797, 9.803], [5.672, 7.849, 8.379], [4.408, 0.946, 7.908], [5.181, 6.142, 0.373], [7.154, 4.071, 3.989], [0.09, 9.454, 8.76], [9.303, 4.567, 7.938], [2.806, 6.891, 2.032], [5.213, 3.767, 1.4], [1.519, 7.244, 9.443], [7.249, 6.366, 2.284], [8.027, 9.418, 2.387], [4.235, 3.334, 6.414], [6.382, 5.082, 8.374], [3.261, 1.721, 1.516], [1.305, 4.745, 0.546]], "Si": [[5.163, 0.068, 5.215], [4.757, 2.239, 1.986], [1.656, 8.679, 8.837], [3.516, 4.663, 7.234], [9.234, 0.783, 2.503], [0.843, 3.958, 4.022], [6.271, 9.666, 2.199], [8.323, 6.014, 1.003], [0.342, 4.906, 6.755], [7.734, 4.316, 5.447], [6.161, 7.48, 0.019], [8.626, 7.152, 5.93], [3.483, 7.668, 6.372], [1.921, 1.099, 0.852]]}}, "run_times": ["a learned potential's quench at 7 K/ps in LAMMPS, 4 melts to a run, 4 runs (398 to 403 atoms): 3,662 to 4,391 s each on 4 vCPUs (AMD EPYC, Intel Xeon).", "a learned potential's quench of 6 small cells in LAMMPS (78 atoms): 215 s on 4 vCPUs (AMD EPYC).", "r²SCAN relaxation, 6 runs (78 to 83 atoms): 27 to 46 s each on 16 vCPUs (AMD EPYC, Intel Xeon).", "r²SCAN single point, 6 runs (78 to 83 atoms): 6 to 13 s each on 16 vCPUs (AMD EPYC, Intel Xeon).", "HSE06 single point, 6 runs (78 to 83 atoms): 16 to 32 s each on 16 vCPUs (AMD EPYC, Intel Xeon)."]}